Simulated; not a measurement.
{"material": "Pm-3m LaB₆(111) on P-3m1 SnS₂(0001)", "family": "metals on semiconductors and insulators", "design": {"substrate": "SnS2", "film": "LaB6", "fit": 1}, "method": "One abrupt interface between two stoichiometric slabs in vacuum, at 0 K, with the film strained to the substrate. Indices are on the axes of each space group's standard setting. Each crystal was relaxed beforehand in r²SCAN+rVV10 in VASP. The learned potential PET-MAD ranked its faces and endings, and with D3 chose the arrangement, and but for magnetic metals and some other magnets set the film's thinning and inner displacements and each slab's far face, which DFT holds as they are. r²SCAN+rVV10 in our DFT code (PAW, 480 eV, dipole correction) relaxed up to 6 Å on each side of the interface, and the same atoms of each slab alone, for up to three pairs of endings. The values are those of the pair with the highest work of separation less the cost of its two cuts, which is the potential's less what the bare slabs gain in DFT. Band edges are those of the unstrained bulk crystals in HSE06, plus any spin–orbit shift from r²SCAN in VASP, lined up by the atoms' potentials in each slab's middle, and followed to the interface along any field there.", "check_against_measurements": {"summary": "The barriers were compared with published measurements on 249 pairs, whatever face was measured and with a pair's two barriers related by its measured gap, and were 0.45 eV off for electrons and 0.53 for holes (root mean square), with the largest misses on wide gaps. Their differences between two substrates under one metal beat predicting none, though for electrons only narrowly without the gaps of over 5 eV, but those between two metals on one substrate didn't: they were 0.44 eV off against 0.38, though 70% of those measured at 0.2 eV or more had the right sign. The works were compared with those of 62 pairs, mostly from liquid drops on ceramics or glass and then raised by 28% (the median by which the solid metals' calculated surface energies exceed their liquids' measured surface tensions), and were 0.76 J/m² too high on average, most of all on nitrides, SiC and diamond, and their differences were worse than predicting none (1.04 against 0.54 J/m²). The dipole is unchecked. Where two metals' barriers were calculated to differ by 0.65 eV or more, the measured difference was typically a third of that, so a ranking of metals is the calculation's, and may not hold in real contacts. The 25 electron barriers that were calculated at 0.6 eV or less, with 1.5 eV or more for holes, were 0.5 eV too low on average. About a fifth of the library was added after this comparison: most of its magnets, ordered alloys and semimetals, every crystal of over 24 atoms, and those with Pr, Nd or a noble gas. Eleven electron barriers with those metals, seven of them Cr's, were then 0.77 eV off, or 0.43 without Cr on BN, which was 2.2 eV too low. Three more were stopped unfinished.", "properties": {"electron barrier": {"bar": "missed, with an error in a change of substrate of 0.63 eV, against a bar of 0.40 and 1.31 for predicting no change", "least_change_taken_as_resolved": "0.65 eV"}, "hole barrier": {"bar": "missed, with an error in a change of substrate of 0.80 eV, against a bar of 0.40 and 1.71 for predicting no change", "least_change_taken_as_resolved": "0.8 eV"}}, "failed": {"a barrier's change between two metals on one substrate": "an error of 0.44 eV, against a bar of 0.40 and 0.38 for predicting no change", "work of separation": "an error in a change of 1.04 J/m², against a bar of 0.45 and 0.54 for predicting no change"}}, "known_limit": "Against measurements of liquid metals on crystals with a gap, this method's works of separation did worse than predicting no change. They are those of ideal, clean faces, and can be many times the measured ones, above all on diamond, SiC and nitrides.", "warnings": ["Nothing tests how far the two crystals would react in time, or whether this interface could be grown. Other faces, endings or oxygen contents can give very different values."], "caution": "Some of these results are doubtful; see the notes after them.", "substrate": {"formula": "SnS2", "space_group": "P-3m1", "lattice_lengths_A": [3.664, 3.664, 5.928], "face": "(0001)", "cells_in_the_ending": 1, "outer_planes_before_relaxing": "S, Sn at 1.5 Å, S at 2.9 Å", "on_the_relaxed_bare_face": "each element's outermost atom lies at a depth of 0.0 Å for S and 1.5 Å for Sn", "hse06_gap_eV": 2.28, "r2scan_rvv10_gap_without_spin_orbit_coupling_eV": 1.69, "spin_orbit_coupling_included": true, "bare_ionisation_energy_eV": 7.31, "bare_electron_affinity_eV": 5.03}, "film": {"formula": "LaB6", "space_group": "Pm-3m", "lattice_lengths_A": [4.148, 4.148, 4.148], "face": "(111)", "cells_in_the_ending": 1, "outer_planes_before_relaxing": "B₃, La at 0.5 Å, B₃ at 1.0 Å, B₃ at 2.4 Å", "on_the_relaxed_bare_face": "each element's outermost atom lies at a depth of 0.0 Å for B and 0.5 Å for La", "note": "The lattice lengths are the unstrained crystal's, and the bare levels the strained film's.", "bare_work_function_eV": 4.01}, "fit": "3 cells of LaB₆(111) on 7 of SnS₂(0001), with [11-2] along [5-4-10], in 81.4 Å² and 189 atoms; the film is strained by −4.6% and −4.6% in the plane and +3.7% along its normal", "values": {"electron_barrier_eV": 0.22, "hole_barrier_eV": 2.07, "work_of_separation_J_per_m2": 0.55, "shortest_distance_across_A": 2.01, "interface_dipole_eV": -1.23}, "standard_errors": {"electron_barrier_eV": 0.2, "hole_barrier_eV": 0.2, "interface_dipole_eV": 0.2}, "definitions": {"electron_barrier_eV": "The substrate's conduction edge less the Fermi level.", "hole_barrier_eV": "The Fermi level less the substrate's valence edge.", "work_of_separation_J_per_m2": "The energy to part the interface into two relaxed slabs, with the film still strained.", "shortest_distance_across_A": "The shortest distance between an atom of the substrate and one of the film.", "interface_dipole_eV": "How far joining raises the film's levels against the substrate's, from where a common vacuum level puts them.", "standard_errors": "Rough allowances for tied endings, a field in a slab, charge in r²SCAN's bands or a semimetal's gap on the k-mesh. They aren't statistical, and leave out the method's own error."}, "search": ["the learned potential PET-MAD, with D3's dispersion, relaxed 32 placings, and has a work of separation of 0.67 J/m² for this one", "SnS₂ ends, before relaxing and in one cell of its face, in S, Sn at 1.5 Å, S at 2.9 Å", "LaB₆ ends, before relaxing and in one cell of its face, in B₃, La at 0.5 Å, B₃ at 1.0 Å, B₃ at 2.4 Å"], "other_endings": [], "bonding": "shortest distance across 2.01 Å (B–S, the film's atom first); contacts within 1.17 times their covalent radii and 0.7 Å of both atoms' shortest: B–S 3.7 per nm² at 2.01 Å, La–S 3.7 per nm² at 2.88–2.89 Å", "structure": {"cell_A": [[-1.832, 9.519, 0.0], [-7.328, -6.346, 0.0], [0.0, 0.0, 48.0]], "symbols": "S Sn S S Sn S S Sn S S Sn S S Sn S S Sn S S Sn S S Sn S S Sn S S Sn S S Sn S S Sn S S Sn S S Sn S S Sn S S Sn S S Sn S S Sn S S Sn S S Sn S S Sn S S Sn S S Sn S S Sn S S Sn S S Sn S S Sn S S Sn S B B B La B B B B B B La B B B B B B La B B B B B B La B B B B B B La B B B B B B La B B B B B B La B B B B B B La B B B B B B La B B B B B B La B B B B B B La B B B B B B La B B B B B B La B B B B B B La B B B B B B La B B B", "substrate_atoms": 84, "positions_from_the_learned_potential_A": [[-3.66, -2.11, 7.13], [-5.49, -3.17, 8.6], [-5.5, -1.05, 10.06], [-3.66, -2.12, 13.06], [-5.5, -3.17, 14.52], [-5.5, -1.06, 15.98], [-3.66, -2.12, 18.99], [-5.5, -3.17, 20.45], [-5.5, -1.06, 21.91], [-3.66, -2.12, 24.77], [-5.53, -3.16, 26.17], [-5.44, -1.11, 27.82], [-5.49, 1.06, 7.13], [-7.33, 0.0, 8.6], [-7.33, 2.12, 10.06], [-5.5, 1.06, 13.06], [-7.33, 0.0, 14.52], [-7.33, 2.12, 15.98], [-5.5, 1.06, 18.99], [-7.33, 0.0, 20.45], [-7.33, 2.12, 21.91], [-5.52, 1.03, 24.83], [-7.35, 0.03, 26.31], [-7.32, 2.1, 27.84], [-1.83, 1.06, 7.13], [-3.66, 0.0, 8.6], [-3.66, 2.12, 10.06], [-1.83, 1.06, 13.06], [-3.66, 0.0, 14.52], [-3.66, 2.12, 15.98], [-1.83, 1.06, 18.99], [-3.66, 0.0, 20.45], [-3.66, 2.12, 21.91], [-1.76, 1.04, 24.81], [-3.62, 0.01, 26.18], [-3.66, 2.07, 27.77], [-3.66, 4.23, 7.13], [-5.49, 3.18, 8.6], [-5.5, 5.29, 10.06], [-3.66, 4.23, 13.06], [-5.5, 3.17, 14.52], [-5.5, 5.29, 15.98], [-3.66, 4.23, 18.99], [-5.5, 3.17, 20.45], [-5.5, 5.29, 21.91], [-3.7, 4.16, 24.81], [-5.51, 3.12, 26.31], [-5.48, 5.34, 27.83], [-7.33, 4.23, 7.13], [-7.33, -6.34, 8.6], [-7.33, -4.23, 10.06], [-7.33, 4.23, 13.06], [0.0, 0.0, 14.52], [-7.33, -4.23, 15.98], [-7.33, 4.23, 18.99], [0.0, 0.0, 20.45], [-7.33, -4.23, 21.91], [-7.29, 4.21, 24.83], [-9.11, 3.17, 26.32], [-7.29, -4.21, 27.78], [-7.33, -2.11, 7.13], [-1.83, 3.18, 8.6], [-1.83, 5.29, 10.06], [-7.33, -2.12, 13.06], [-1.83, 3.17, 14.52], [-1.83, 5.29, 15.98], [-7.33, -2.12, 18.99], [-1.83, 3.17, 20.45], [-1.83, 5.29, 21.91], [-7.36, -2.06, 24.8], [-1.83, 3.17, 26.23], [-1.86, 5.3, 27.77], [-1.83, 7.41, 7.13], [-3.66, 6.35, 8.6], [-1.83, -1.05, 10.06], [-1.83, 7.4, 13.06], [-3.66, 6.35, 14.52], [-1.83, -1.06, 15.98], [-1.83, 7.4, 18.99], [-3.66, 6.35, 20.45], [-1.83, -1.06, 21.91], [-1.84, 7.43, 24.83], [-3.66, 6.29, 26.18], [-1.88, -1.08, 27.83], [-5.13, 1.35, 40.87], [-1.73, 6.94, 40.86], [-7.75, 4.38, 40.86], [-1.2, -0.01, 40.42], [-6.4, 1.79, 40.0], [-8.05, 1.47, 40.0], [-7.5, 3.06, 40.0], [-8.24, 2.43, 38.53], [-6.57, 2.75, 38.53], [-7.12, 1.14, 38.53], [-6.09, -4.24, 38.03], [-2.1, 9.18, 37.48], [-1.96, -0.65, 37.48], [-1.39, 0.97, 37.48], [-2.13, 0.33, 36.04], [-0.45, 0.62, 36.04], [-2.88, 8.55, 36.03], [-7.31, 2.11, 35.52], [-3.31, 0.71, 34.97], [-6.82, -4.87, 34.99], [-2.66, 7.31, 34.97], [-5.19, 1.36, 33.57], [-1.7, 6.99, 33.56], [-7.73, 4.33, 33.57], [-1.2, 0.0, 33.02], [-6.39, 1.79, 32.57], [-8.05, 1.47, 32.57], [-7.5, 3.07, 32.57], [-8.25, 2.41, 31.12], [-6.59, 2.78, 31.12], [-7.1, 1.15, 31.12], [-6.12, -4.26, 30.51], [-0.38, -0.32, 30.32], [-1.9, -0.67, 29.74], [-1.41, 0.84, 30.26], [-3.29, 6.64, 40.87], [-5.4, -3.64, 40.86], [-4.09, 0.15, 40.86], [-6.7, -1.07, 40.42], [-4.57, 7.08, 40.0], [-4.38, -2.76, 40.0], [-3.83, -1.18, 40.0], [-4.58, -1.8, 38.53], [-2.91, -1.48, 38.53], [-5.29, 6.43, 38.53], [-4.26, 1.05, 38.03], [-5.77, -1.39, 37.48], [-7.45, -1.71, 37.48], [-6.88, -0.09, 37.48], [-7.62, -0.72, 36.04], [-5.95, -0.44, 36.04], [-6.54, -2.03, 36.03], [-3.65, -2.12, 35.52], [-1.51, 6.03, 34.99], [-4.99, 0.37, 34.97], [-6.27, -3.25, 34.97], [-3.39, 6.66, 33.49], [-5.34, -3.56, 33.49], [-4.06, 0.06, 33.49], [-6.71, -1.06, 33.02], [-4.55, 7.06, 32.32], [-4.41, -2.76, 32.32], [-3.83, -1.14, 32.32], [-4.58, -1.79, 30.83], [-2.9, -1.48, 30.83], [-5.3, 6.43, 30.83], [-4.27, 1.09, 30.51], [-5.78, -1.33, 29.74], [-7.33, -1.67, 30.26], [-6.84, -0.18, 30.32], [-6.96, -3.94, 40.87], [-3.57, 1.65, 40.86], [-2.26, 5.44, 40.86], [-4.87, 4.22, 40.42], [-0.9, 2.85, 40.0], [-2.55, 2.53, 40.0], [-2.0, 4.11, 40.0], [-2.74, 3.49, 38.53], [-1.08, 3.81, 38.53], [-1.63, 2.2, 38.53], [-2.43, 6.34, 38.03], [-3.94, 3.9, 37.48], [-5.62, 3.58, 37.48], [-5.05, 5.2, 37.48], [-5.79, 4.57, 36.04], [-4.11, 4.85, 36.04], [-4.71, 3.26, 36.03], [-1.82, 3.17, 35.52], [-6.97, 4.99, 34.97], [-3.19, 5.69, 34.97], [-4.45, 2.0, 34.99], [-7.02, -3.91, 33.55], [-3.52, 1.7, 33.55], [-2.24, 5.37, 33.55], [-4.87, 4.22, 33.03], [-0.89, 2.83, 32.52], [-2.57, 2.54, 32.52], [-1.99, 4.14, 32.52], [-2.74, 3.53, 31.06], [-1.05, 3.79, 31.06], [-1.67, 2.19, 31.06], [-2.4, 6.33, 30.51], [-4.04, 3.99, 30.26], [-5.56, 3.67, 30.33], [-5.1, 5.16, 29.74]], "relaxed_positions_A": [[-3.66, -2.11, 7.13], [-5.49, -3.17, 8.6], [-5.5, -1.05, 10.06], [-3.66, -2.12, 13.06], [-5.5, -3.17, 14.52], [-5.5, -1.06, 15.98], [-3.66, -2.12, 18.99], [-5.5, -3.17, 20.45], [-5.5, -1.06, 21.91], [-3.65, -2.12, 24.88], [-5.53, -3.13, 26.32], [-5.44, -1.08, 27.98], [-5.49, 1.06, 7.13], [-7.33, 0.0, 8.6], [-7.33, 2.12, 10.06], [-5.5, 1.06, 13.06], [-7.33, 0.0, 14.52], [-7.33, 2.12, 15.98], [-5.5, 1.06, 18.99], [-7.33, 0.0, 20.45], [-7.33, 2.12, 21.91], [-5.53, 1.04, 24.99], [-7.35, 0.03, 26.48], [-7.33, 2.12, 28.0], [-1.83, 1.06, 7.13], [-3.66, 0.0, 8.6], [-3.66, 2.12, 10.06], [-1.83, 1.06, 13.06], [-3.66, 0.0, 14.52], [-3.66, 2.12, 15.98], [-1.83, 1.06, 18.99], [-3.66, 0.0, 20.45], [-3.66, 2.12, 21.91], [-1.73, 0.98, 24.89], [-3.61, 0.02, 26.31], [-3.67, 2.07, 27.89], [-3.66, 4.23, 7.13], [-5.49, 3.18, 8.6], [-5.5, 5.29, 10.06], [-3.66, 4.23, 13.06], [-5.5, 3.17, 14.52], [-5.5, 5.29, 15.98], [-3.66, 4.23, 18.99], [-5.5, 3.17, 20.45], [-5.5, 5.29, 21.91], [-3.79, 4.18, 24.9], [-5.51, 3.14, 26.48], [-5.49, 5.35, 27.98], [-7.33, 4.23, 7.13], [-7.33, -6.34, 8.6], [-7.33, -4.23, 10.06], [-7.33, 4.23, 13.06], [0.0, 0.0, 14.52], [-7.33, -4.23, 15.98], [-7.33, 4.23, 18.99], [0.0, 0.0, 20.45], [-7.33, -4.23, 21.91], [-7.29, 4.21, 24.98], [-9.11, 3.18, 26.47], [-7.27, -4.21, 27.89], [-7.33, -2.11, 7.13], [-1.83, 3.18, 8.6], [-1.83, 5.29, 10.06], [-7.33, -2.12, 13.06], [-1.83, 3.17, 14.52], [-1.83, 5.29, 15.98], [-7.33, -2.12, 18.99], [-1.83, 3.17, 20.45], [-1.83, 5.29, 21.91], [-7.3, -1.99, 24.9], [-1.83, 3.17, 26.27], [-1.87, 5.33, 27.89], [-1.83, 7.41, 7.13], [-3.66, 6.35, 8.6], [-1.83, -1.05, 10.06], [-1.83, 7.4, 13.06], [-3.66, 6.35, 14.52], [-1.83, -1.06, 15.98], [-1.83, 7.4, 18.99], [-3.66, 6.35, 20.45], [-1.83, -1.06, 21.91], [-1.82, 7.44, 24.98], [-3.67, 6.3, 26.32], [-1.88, -1.09, 27.97], [-5.13, 1.34, 41.02], [-1.74, 6.93, 41.01], [-7.76, 4.38, 41.02], [-1.21, -0.01, 40.57], [-6.4, 1.79, 40.15], [-8.05, 1.47, 40.15], [-7.5, 3.05, 40.16], [-8.24, 2.42, 38.68], [-6.57, 2.75, 38.68], [-7.13, 1.14, 38.68], [-6.1, -4.24, 38.19], [-2.11, 9.18, 37.64], [-1.96, -0.65, 37.64], [-1.39, 0.96, 37.64], [-2.13, 0.33, 36.19], [-0.45, 0.62, 36.19], [-2.88, 8.54, 36.19], [-7.32, 2.11, 35.68], [-3.31, 0.71, 35.11], [-6.83, -4.89, 35.13], [-2.65, 7.31, 35.12], [-5.2, 1.36, 33.71], [-1.7, 6.99, 33.71], [-7.73, 4.31, 33.71], [-1.2, -0.0, 33.15], [-6.39, 1.77, 32.67], [-8.07, 1.46, 32.68], [-7.49, 3.08, 32.68], [-8.27, 2.42, 31.24], [-6.58, 2.77, 31.24], [-7.12, 1.13, 31.24], [-6.13, -4.28, 30.55], [-0.35, -0.27, 30.36], [-1.93, -0.66, 29.93], [-1.4, 0.9, 30.23], [-3.3, 6.63, 41.02], [-5.4, -3.65, 41.01], [-4.09, 0.14, 41.02], [-6.7, -1.07, 40.57], [-4.57, 7.07, 40.15], [-4.38, -2.76, 40.15], [-3.84, -1.18, 40.16], [-4.58, -1.81, 38.68], [-2.91, -1.48, 38.68], [-5.29, 6.43, 38.68], [-4.27, 1.04, 38.19], [-5.77, -1.4, 37.64], [-7.46, -1.71, 37.64], [-6.89, -0.1, 37.64], [-7.63, -0.73, 36.19], [-5.95, -0.44, 36.19], [-6.54, -2.04, 36.19], [-3.65, -2.13, 35.68], [-1.51, 6.02, 35.13], [-5.0, 0.37, 35.12], [-6.28, -3.25, 35.12], [-3.39, 6.66, 33.66], [-5.34, -3.57, 33.66], [-4.06, 0.05, 33.66], [-6.72, -1.06, 33.14], [-4.54, 7.05, 32.5], [-4.42, -2.78, 32.5], [-3.82, -1.14, 32.5], [-4.59, -1.8, 31.02], [-2.89, -1.48, 31.02], [-5.3, 6.41, 31.02], [-4.28, 1.09, 30.54], [-5.79, -1.36, 29.94], [-7.4, -1.67, 30.24], [-6.91, -0.18, 30.35], [-6.96, -3.94, 41.02], [-3.57, 1.64, 41.01], [-2.26, 5.43, 41.02], [-4.87, 4.22, 40.57], [-0.9, 2.84, 40.15], [-2.55, 2.52, 40.15], [-2.0, 4.11, 40.16], [-2.75, 3.48, 38.68], [-1.08, 3.81, 38.68], [-1.63, 2.2, 38.68], [-2.43, 6.33, 38.19], [-3.94, 3.89, 37.64], [-5.62, 3.58, 37.64], [-5.05, 5.19, 37.64], [-5.79, 4.56, 36.19], [-4.12, 4.85, 36.19], [-4.71, 3.25, 36.19], [-1.82, 3.16, 35.68], [-6.97, 4.98, 35.12], [-3.2, 5.68, 35.12], [-4.45, 2.01, 35.13], [-7.03, -3.92, 33.7], [-3.51, 1.7, 33.69], [-2.24, 5.36, 33.7], [-4.87, 4.21, 33.14], [-0.88, 2.83, 32.63], [-2.57, 2.51, 32.62], [-2.01, 4.14, 32.62], [-2.75, 3.53, 31.18], [-1.04, 3.79, 31.18], [-1.67, 2.18, 31.17], [-2.38, 6.32, 30.55], [-4.0, 3.92, 30.24], [-5.54, 3.6, 30.35], [-5.08, 5.17, 29.93]], "largest_force_eV_per_A": 0.035}, "notes_on_the_results": {"warnings": ["The Fermi level has reached r²SCAN's own conduction band, whose carriers hold it back, so the barriers are less sure. The edges are read just behind the relaxed atoms."]}, "run_times": ["structure search with the learned potential PET-MAD and D3 (189 atoms): 476 s on 16 vCPUs (AMD EPYC).", "r²SCAN+rVV10 potentials and edges of a bulk crystal in our DFT code (3 atoms): 4 s on 16 vCPUs (AMD EPYC).", "HSE06 band edges of a bulk crystal in our DFT code (3 atoms): 7 s on 16 vCPUs (Intel Xeon).", "r²SCAN+rVV10 relaxation of a slab in our DFT code, 3 runs (84 to 189 atoms): 20 to 561 s each on 16 vCPUs (AMD EPYC, Intel Xeon).", "r²SCAN+rVV10 single point of a slab in our DFT code, 3 runs (84 to 189 atoms): 36 to 566 s each on 16 vCPUs (Intel Xeon)."]}